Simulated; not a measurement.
{"material": "P3₁12 V₆C₅(0001) on P4₂/nmc ZrO₂(001)", "family": "metals on semiconductors and insulators", "design": {"substrate": "ZrO2 P4_2/nmc", "film": "V6C5", "fit": 1}, "method": "One abrupt interface between two stoichiometric slabs in vacuum, at 0 K, with the film strained to the substrate. Indices are on the axes of each space group's standard setting. Each crystal was relaxed beforehand in r²SCAN+rVV10 in VASP. The learned potential PET-MAD ranked its faces and endings, and with D3 chose the arrangement, and but for magnetic metals and some other magnets set the film's thinning and inner displacements and each slab's far face, which DFT holds as they are. r²SCAN+rVV10 in our DFT code (PAW, 480 eV, dipole correction) relaxed up to 6 Å on each side of the interface, and the same atoms of each slab alone, for up to three pairs of endings. The values are those of the pair with the highest work of separation less the cost of its two cuts, which is the potential's less what the bare slabs gain in DFT. Band edges are those of the unstrained bulk crystals in HSE06, plus any spin–orbit shift from r²SCAN in VASP, lined up by the atoms' potentials in each slab's middle, and followed to the interface along any field there.", "check_against_measurements": {"summary": "The barriers were compared with published measurements on 249 pairs, whatever face was measured and with a pair's two barriers related by its measured gap, and were 0.45 eV off for electrons and 0.53 for holes (root mean square), with the largest misses on wide gaps. Their differences between two substrates under one metal beat predicting none, though for electrons only narrowly without the gaps of over 5 eV, but those between two metals on one substrate didn't: they were 0.44 eV off against 0.38, though 70% of those measured at 0.2 eV or more had the right sign. The works were compared with those of 62 pairs, mostly from liquid drops on ceramics or glass and then raised by 28% (the median by which the solid metals' calculated surface energies exceed their liquids' measured surface tensions), and were 0.76 J/m² too high on average, most of all on nitrides, SiC and diamond, and their differences were worse than predicting none (1.04 against 0.54 J/m²). The dipole is unchecked. Where two metals' barriers were calculated to differ by 0.65 eV or more, the measured difference was typically a third of that, so a ranking of metals is the calculation's, and may not hold in real contacts. The 25 electron barriers that were calculated at 0.6 eV or less, with 1.5 eV or more for holes, were 0.5 eV too low on average. About a fifth of the library was added after this comparison: most of its magnets, ordered alloys and semimetals, every crystal of over 24 atoms, and those with Pr, Nd or a noble gas. Eleven electron barriers with those metals, seven of them Cr's, were then 0.77 eV off, or 0.43 without Cr on BN, which was 2.2 eV too low. Three more were stopped unfinished.", "properties": {"electron barrier": {"bar": "missed, with an error in a change of substrate of 0.63 eV, against a bar of 0.40 and 1.31 for predicting no change", "least_change_taken_as_resolved": "0.65 eV"}, "hole barrier": {"bar": "missed, with an error in a change of substrate of 0.80 eV, against a bar of 0.40 and 1.71 for predicting no change", "least_change_taken_as_resolved": "0.8 eV"}}, "failed": {"a barrier's change between two metals on one substrate": "an error of 0.44 eV, against a bar of 0.40 and 0.38 for predicting no change", "work of separation": "an error in a change of 1.04 J/m², against a bar of 0.45 and 0.54 for predicting no change"}}, "known_limit": "Against measurements of liquid metals on crystals with a gap, this method's works of separation did worse than predicting no change. They are those of ideal, clean faces, and can be many times the measured ones, above all on diamond, SiC and nitrides.", "warnings": ["Only those faces of V₆C₅ that have small cells were tried, so it may have one of lower energy.", "Nothing tests how far the two crystals would react in time, or whether this interface could be grown. Other faces, endings or oxygen contents can give very different values."], "caution": "Some of these results are doubtful; see the notes after them.", "substrate": {"formula": "ZrO2", "space_group": "P4_2/nmc", "lattice_lengths_A": [3.596, 3.596, 5.201], "face": "(001)", "cells_in_the_ending": 1, "outer_planes_before_relaxing": "O, Zr at 1.0 Å, O at 2.1 Å, O at 2.6 Å", "on_the_relaxed_bare_face": "each element's outermost atom lies at a depth of 0.0 Å for O and 0.9 Å for Zr", "hse06_gap_eV": 5.69, "r2scan_rvv10_gap_without_spin_orbit_coupling_eV": 4.58, "spin_orbit_coupling_included": true, "bare_ionisation_energy_eV": 8.9, "bare_electron_affinity_eV": 3.21}, "film": {"formula": "V6C5", "space_group": "P3_112", "lattice_lengths_A": [5.075, 5.075, 14.283], "face": "(0001)", "cells_in_the_ending": 1, "outer_planes_before_relaxing": "C, V₃ at 1.2 Å, C₃ at 2.4 Å (the cut goes through a plane of C₂, and leaves it partly filled, with C)", "on_the_relaxed_bare_face": "each element's outermost atom lies at a depth of 0.0 Å for C and 1.1 Å for V", "note": "The lattice lengths are the unstrained crystal's, and the bare levels the strained film's.", "bare_work_function_eV": 5.51}, "fit": "3 cells of V₆C₅(0001) on 5 of ZrO₂(001), with [11-20] along [110], in 64.7 Å² and 204 atoms; the film is strained by +0.2% and −3.6% in the plane and +1.2% along its normal", "values": {"electron_barrier_eV": 1.04, "hole_barrier_eV": 4.65, "work_of_separation_J_per_m2": 3.01, "shortest_distance_across_A": 1.98, "interface_dipole_eV": 1.27}, "standard_errors": {}, "definitions": {"electron_barrier_eV": "The substrate's conduction edge less the Fermi level.", "hole_barrier_eV": "The Fermi level less the substrate's valence edge.", "work_of_separation_J_per_m2": "The energy to part the interface into two relaxed slabs, with the film still strained.", "shortest_distance_across_A": "The shortest distance between an atom of the substrate and one of the film.", "interface_dipole_eV": "How far joining raises the film's levels against the substrate's, from where a common vacuum level puts them."}, "search": ["the learned potential PET-MAD, with D3's dispersion, relaxed 32 placings, and has a work of separation of 3.55 J/m² for this one", "ZrO₂ ends, before relaxing and in one cell of its face, in O, Zr at 1.0 Å, O at 2.1 Å, O at 2.6 Å", "V₆C₅ ends, before relaxing and in one cell of its face, in C, V₃ at 1.2 Å, C₃ at 2.4 Å (the cut goes through a plane of C₂, and leaves it partly filled, with C)", "V₆C₅ is chiral, and the search may have laid it in either hand"], "other_endings": [], "bonding": "shortest distance across 1.98 Å (V–O, the film's atom first); contacts within 1.17 times their covalent radii and 0.7 Å of both atoms' shortest: V–O 23.2 per nm² at 1.98–2.46 Å, C–Zr 7.7 per nm² at 2.12–2.39 Å", "structure": {"cell_A": [[3.596, 3.596, 0.0], [-10.788, 7.192, 0.0], [0.0, 0.0, 46.08]], "symbols": "O Zr O O Zr O O Zr O O Zr O O Zr O O Zr O O Zr O O Zr O O Zr O O Zr O O Zr O O Zr O O Zr O O Zr O O Zr O O Zr O O Zr O O Zr O O Zr O O Zr O O Zr O O Zr O O Zr O O Zr O O Zr O O Zr O O Zr O O Zr O O Zr O O Zr O O Zr O O Zr O O Zr O O Zr O O Zr O C V V V C C C V V V C C V V V C C C V V V C C V V V C C C V V V C C V V V C C C V V V C C V V V C C C V V V C C V V V C C C V V V C C V V V C C C V V V C C V V V C C C V V V C C V V V C C C V V V C", "substrate_atoms": 105, "positions_from_the_learned_potential_A": [[-5.41, 7.2, 6.9], [-5.41, 9.0, 7.85], [-7.21, 9.0, 8.79], [-5.41, 7.2, 9.52], [-7.21, 7.19, 10.49], [-7.2, 8.99, 11.49], [-5.4, 7.19, 12.1], [-5.39, 8.99, 13.11], [-7.19, 8.99, 14.15], [-5.39, 7.19, 14.67], [-7.19, 7.19, 15.71], [-7.19, 8.99, 16.75], [-5.39, 7.19, 17.27], [-5.39, 8.99, 18.31], [-7.19, 8.99, 19.41], [-5.38, 7.21, 19.8], [-7.18, 7.13, 20.88], [-7.23, 8.97, 22.01], [-5.45, 7.16, 22.22], [-5.53, 8.86, 23.37], [-7.42, 9.07, 24.79], [-1.82, 3.6, 6.9], [-1.81, 5.4, 7.85], [-3.61, 5.4, 8.79], [-1.81, 3.6, 9.52], [-3.61, 3.6, 10.49], [-3.6, 5.4, 11.49], [-1.8, 3.6, 12.1], [-1.8, 5.39, 13.11], [-3.6, 5.39, 14.15], [-1.8, 3.6, 14.67], [-3.6, 3.6, 15.71], [-3.6, 5.39, 16.75], [-1.8, 3.6, 17.27], [-1.8, 5.39, 18.31], [-3.6, 5.38, 19.4], [-1.78, 3.6, 19.87], [-3.61, 3.61, 20.86], [-3.62, 5.45, 21.98], [-1.84, 3.63, 22.43], [-1.79, 5.45, 23.36], [-3.44, 5.11, 24.69], [-1.82, 7.2, 6.9], [-5.41, 5.4, 7.85], [-7.21, 5.4, 8.79], [-1.81, 7.2, 9.52], [-3.61, 7.19, 10.49], [-7.2, 5.4, 11.49], [-1.8, 7.19, 12.1], [-5.39, 5.39, 13.11], [-7.19, 5.39, 14.15], [-1.8, 7.19, 14.67], [-3.6, 7.19, 15.71], [-7.19, 5.39, 16.75], [-1.8, 7.19, 17.27], [-5.39, 5.39, 18.31], [-7.19, 5.42, 19.46], [-1.82, 7.2, 19.84], [-3.6, 7.23, 20.88], [-7.22, 5.35, 22.16], [-5.33, 3.61, 22.36], [-5.24, 5.47, 23.44], [-8.21, 6.24, 24.97], [-9.01, 7.2, 6.9], [1.78, 1.8, 7.85], [-0.02, 1.81, 8.79], [-9.01, 7.2, 9.52], [3.58, 3.6, 10.49], [-0.01, 1.8, 11.49], [-8.99, 7.19, 12.1], [1.8, 1.8, 13.11], [0.0, 1.8, 14.15], [-8.99, 7.19, 14.67], [0.0, 0.0, 15.71], [0.0, 1.8, 16.75], [-8.99, 7.19, 17.27], [1.8, 1.8, 18.31], [-0.0, 1.76, 19.4], [-8.98, 7.19, 19.82], [-10.73, 7.18, 20.86], [-0.12, 1.73, 22.01], [-9.02, 7.14, 22.34], [-9.04, 8.89, 23.38], [-1.37, 3.1, 25.06], [1.78, 3.6, 6.9], [-1.81, 1.8, 7.85], [-0.02, 5.4, 8.79], [1.78, 3.6, 9.52], [-0.02, 3.6, 10.49], [-0.01, 5.4, 11.49], [1.8, 3.6, 12.1], [-1.8, 1.8, 13.11], [-0.0, 5.39, 14.15], [1.8, 3.6, 14.67], [0.0, 3.6, 15.71], [-0.0, 5.39, 16.75], [1.8, 3.6, 17.27], [-1.8, 1.8, 18.31], [0.01, 5.42, 19.39], [1.78, 3.56, 19.97], [-0.03, 3.55, 20.95], [0.02, 5.4, 21.96], [1.55, 3.56, 22.7], [-1.94, 1.84, 23.48], [-6.15, 4.27, 24.91], [-3.32, 5.13, 39.18], [-2.2, 6.21, 38.07], [-4.12, 8.41, 38.07], [-4.81, 5.5, 37.98], [-6.51, 5.9, 36.94], [-3.71, 6.7, 36.94], [-4.5, 3.91, 36.95], [-6.18, 4.24, 35.78], [-5.32, 7.2, 35.77], [-3.21, 5.09, 35.7], [-2.1, 6.29, 34.53], [-4.11, 8.3, 34.53], [-3.63, 6.77, 33.3], [-4.5, 3.78, 33.3], [-6.63, 5.91, 33.24], [-6.12, 4.31, 32.11], [-3.33, 5.09, 32.12], [-5.33, 7.08, 32.13], [-4.83, 5.47, 31.0], [-4.22, 8.2, 30.94], [-2.16, 6.41, 30.92], [-3.74, 6.68, 29.69], [-4.55, 3.92, 29.7], [-3.44, 5.12, 28.41], [-5.26, 7.15, 28.42], [-6.12, 4.18, 28.41], [-4.95, 5.46, 27.25], [-2.14, 6.27, 27.26], [-4.15, 8.28, 27.27], [-6.51, 5.94, 26.17], [-4.54, 3.75, 26.1], [-3.84, 6.7, 26.08], [-5.43, 7.12, 24.89], [-8.12, 6.33, 39.18], [-7.0, 7.41, 38.07], [1.87, 2.42, 38.07], [-9.6, 6.7, 37.98], [3.07, 3.51, 36.94], [-8.5, 7.9, 36.94], [-5.7, 8.7, 36.95], [-7.38, 9.03, 35.78], [0.67, 1.21, 35.77], [-8.0, 6.29, 35.7], [-6.89, 7.49, 34.53], [1.88, 2.3, 34.53], [-8.42, 7.97, 33.3], [-5.7, 8.57, 33.3], [2.96, 3.51, 33.24], [-7.32, 9.11, 32.11], [-8.12, 6.29, 32.12], [0.66, 1.08, 32.13], [-9.62, 6.67, 31.0], [1.77, 2.21, 30.94], [-6.96, 7.61, 30.92], [-8.53, 7.86, 29.72], [-5.75, 8.68, 29.7], [-8.27, 6.28, 28.43], [0.74, 1.16, 28.49], [-7.34, 8.94, 28.46], [-9.79, 6.68, 27.32], [-6.99, 7.44, 27.31], [1.83, 2.28, 27.3], [3.09, 3.48, 26.21], [-5.79, 8.59, 26.18], [-8.67, 7.9, 26.12], [0.41, 1.06, 24.91], [1.47, 3.93, 39.18], [-1.0, 1.42, 38.07], [-2.93, 3.61, 38.07], [-0.02, 4.3, 37.98], [-1.72, 4.71, 36.94], [-2.51, 1.91, 36.94], [0.29, 2.71, 36.95], [-1.38, 3.04, 35.78], [-0.53, 6.0, 35.77], [1.59, 3.89, 35.7], [-0.9, 1.5, 34.53], [-2.91, 3.5, 34.53], [-2.43, 1.98, 33.3], [0.3, 2.58, 33.3], [-1.83, 4.71, 33.24], [-1.33, 3.11, 32.11], [1.47, 3.89, 32.12], [-0.54, 5.88, 32.13], [-0.03, 4.28, 31.0], [-3.02, 3.41, 30.94], [-0.96, 1.61, 30.92], [-2.55, 1.88, 29.73], [0.26, 2.7, 29.73], [1.36, 3.88, 28.48], [-0.46, 6.0, 28.49], [-1.33, 3.0, 28.54], [-0.13, 4.28, 27.38], [-0.94, 1.45, 27.38], [-2.93, 3.53, 27.31], [-1.56, 4.69, 26.25], [0.14, 2.56, 26.21], [-2.55, 1.96, 26.28], [-0.28, 5.67, 24.85]], "relaxed_positions_A": [[-5.41, 7.2, 6.9], [-5.41, 9.0, 7.85], [-7.21, 9.0, 8.79], [-5.41, 7.2, 9.52], [-7.21, 7.19, 10.49], [-7.2, 8.99, 11.49], [-5.4, 7.19, 12.1], [-5.39, 8.99, 13.11], [-7.19, 8.99, 14.15], [-5.39, 7.19, 14.67], [-7.19, 7.19, 15.71], [-7.19, 8.99, 16.75], [-5.39, 7.19, 17.27], [-5.39, 8.99, 18.31], [-7.2, 8.98, 19.36], [-5.39, 7.2, 19.79], [-7.19, 7.13, 20.9], [-7.21, 8.96, 21.96], [-5.43, 7.16, 22.23], [-5.54, 8.86, 23.39], [-7.36, 9.04, 24.77], [-1.82, 3.6, 6.9], [-1.81, 5.4, 7.85], [-3.61, 5.4, 8.79], [-1.81, 3.6, 9.52], [-3.61, 3.6, 10.49], [-3.6, 5.4, 11.49], [-1.8, 3.6, 12.1], [-1.8, 5.39, 13.11], [-3.6, 5.39, 14.15], [-1.8, 3.6, 14.67], [-3.6, 3.6, 15.71], [-3.6, 5.39, 16.75], [-1.8, 3.6, 17.27], [-1.8, 5.39, 18.31], [-3.6, 5.35, 19.35], [-1.78, 3.61, 19.84], [-3.61, 3.6, 20.88], [-3.6, 5.45, 21.94], [-1.86, 3.59, 22.41], [-1.78, 5.42, 23.34], [-3.42, 5.12, 24.67], [-1.82, 7.2, 6.9], [-5.41, 5.4, 7.85], [-7.21, 5.4, 8.79], [-1.81, 7.2, 9.52], [-3.61, 7.19, 10.49], [-7.2, 5.4, 11.49], [-1.8, 7.19, 12.1], [-5.39, 5.39, 13.11], [-7.19, 5.39, 14.15], [-1.8, 7.19, 14.67], [-3.6, 7.19, 15.71], [-7.19, 5.39, 16.75], [-1.8, 7.19, 17.27], [-5.39, 5.39, 18.31], [-7.19, 5.41, 19.41], [-1.82, 7.19, 19.82], [-3.6, 7.24, 20.89], [-7.22, 5.36, 22.11], [-5.32, 3.61, 22.35], [-5.2, 5.47, 23.46], [-8.18, 6.23, 24.98], [-9.01, 7.2, 6.9], [1.78, 1.8, 7.85], [-0.02, 1.81, 8.79], [-9.01, 7.2, 9.52], [3.58, 3.6, 10.49], [-0.01, 1.8, 11.49], [-8.99, 7.19, 12.1], [1.8, 1.8, 13.11], [0.0, 1.8, 14.15], [-8.99, 7.19, 14.67], [0.0, 0.0, 15.71], [0.0, 1.8, 16.75], [-8.99, 7.19, 17.27], [1.8, 1.8, 18.31], [-0.0, 1.78, 19.37], [-9.0, 7.18, 19.84], [-10.77, 7.2, 20.92], [-0.01, 1.8, 21.99], [-9.02, 7.15, 22.38], [-9.01, 8.95, 23.39], [-1.35, 3.12, 25.02], [1.78, 3.6, 6.9], [-1.81, 1.8, 7.85], [-0.02, 5.4, 8.79], [1.78, 3.6, 9.52], [-0.02, 3.6, 10.49], [-0.01, 5.4, 11.49], [1.8, 3.6, 12.1], [-1.8, 1.8, 13.11], [0.0, 5.39, 14.15], [1.8, 3.6, 14.67], [0.0, 3.6, 15.71], [0.0, 5.39, 16.75], [1.8, 3.6, 17.27], [-1.8, 1.8, 18.31], [0.01, 5.43, 19.35], [1.79, 3.58, 19.89], [-0.01, 3.56, 20.91], [0.0, 5.36, 21.94], [1.78, 3.6, 22.52], [-1.97, 1.81, 23.5], [-6.16, 4.3, 24.9], [-3.31, 5.12, 39.18], [-2.19, 6.2, 38.07], [-4.12, 8.4, 38.07], [-4.8, 5.49, 37.98], [-6.5, 5.9, 36.94], [-3.7, 6.69, 36.94], [-4.5, 3.9, 36.95], [-6.17, 4.23, 35.78], [-5.31, 7.19, 35.77], [-3.2, 5.08, 35.7], [-2.09, 6.28, 34.53], [-4.1, 8.29, 34.53], [-3.62, 6.76, 33.29], [-4.49, 3.77, 33.3], [-6.62, 5.9, 33.24], [-6.11, 4.3, 32.11], [-3.32, 5.08, 32.12], [-5.32, 7.07, 32.12], [-4.82, 5.47, 31.0], [-4.21, 8.19, 30.94], [-2.15, 6.4, 30.92], [-3.72, 6.68, 29.7], [-4.54, 3.91, 29.71], [-3.43, 5.11, 28.39], [-5.24, 7.15, 28.44], [-6.1, 4.17, 28.41], [-4.94, 5.47, 27.27], [-2.12, 6.26, 27.28], [-4.13, 8.28, 27.3], [-6.49, 5.92, 26.17], [-4.54, 3.77, 26.1], [-3.8, 6.72, 26.09], [-5.41, 7.11, 24.92], [-8.11, 6.32, 39.18], [-6.99, 7.4, 38.07], [1.88, 2.41, 38.07], [-9.6, 6.69, 37.98], [3.08, 3.5, 36.94], [-8.49, 7.89, 36.94], [-5.69, 8.7, 36.95], [-7.37, 9.02, 35.78], [0.68, 1.2, 35.77], [-7.99, 6.28, 35.7], [-6.88, 7.48, 34.53], [1.89, 2.29, 34.53], [-8.41, 7.96, 33.29], [-5.69, 8.56, 33.3], [2.97, 3.5, 33.24], [-7.31, 9.1, 32.11], [-8.11, 6.28, 32.12], [0.67, 1.07, 32.12], [-9.61, 6.66, 31.0], [1.78, 2.2, 30.94], [-6.95, 7.6, 30.92], [-8.52, 7.86, 29.71], [-5.74, 8.68, 29.71], [-8.25, 6.28, 28.43], [0.76, 1.18, 28.47], [-7.32, 8.94, 28.44], [-9.78, 6.68, 27.33], [-6.96, 7.43, 27.34], [1.86, 2.29, 27.29], [3.1, 3.5, 26.21], [-5.78, 8.6, 26.18], [-8.62, 7.86, 26.12], [0.47, 1.07, 24.91], [1.48, 3.92, 39.18], [-0.99, 1.41, 38.07], [-2.92, 3.6, 38.07], [-0.01, 4.29, 37.98], [-1.71, 4.7, 36.94], [-2.5, 1.9, 36.94], [0.3, 2.7, 36.95], [-1.37, 3.03, 35.78], [-0.52, 5.99, 35.77], [1.6, 3.88, 35.7], [-0.89, 1.49, 34.53], [-2.9, 3.49, 34.53], [-2.42, 1.97, 33.29], [0.3, 2.57, 33.3], [-1.82, 4.7, 33.24], [-1.32, 3.1, 32.11], [1.47, 3.88, 32.12], [-0.53, 5.87, 32.12], [-0.02, 4.27, 31.0], [-3.02, 3.4, 30.94], [-0.95, 1.6, 30.92], [-2.52, 1.88, 29.72], [0.27, 2.7, 29.72], [1.37, 3.9, 28.44], [-0.45, 5.98, 28.48], [-1.31, 2.99, 28.52], [-0.13, 4.28, 27.36], [-0.91, 1.47, 27.36], [-2.91, 3.51, 27.32], [-1.56, 4.68, 26.21], [0.21, 2.59, 26.18], [-2.53, 1.96, 26.25], [-0.32, 5.73, 24.86]], "largest_force_eV_per_A": 0.03}, "notes_on_the_results": {"warnings": ["The joined cell has rearranged, moving an atom of O in ZrO₂ by 3.6 Å, and another search could end elsewhere.", "The crystals have begun to react or mix, and the values include that. These atoms have lost at least half of their shortest bonds to their own crystal, and are bonded to the other: 3 O of ZrO₂ (from Zr to V)."]}, "run_times": ["structure search with the learned potential PET-MAD and D3 (204 atoms): 541 s on 16 vCPUs (AMD EPYC).", "r²SCAN+rVV10 potentials and edges of a bulk crystal in our DFT code (6 atoms): 4 s on 16 vCPUs (AMD EPYC).", "HSE06 band edges of a bulk crystal in our DFT code (6 atoms): 6 s on 16 vCPUs (AMD EPYC).", "r²SCAN+rVV10 relaxation of a slab in our DFT code, 3 runs (99 to 204 atoms): 67 to 864 s each on 16 vCPUs (AMD EPYC, Intel Xeon).", "r²SCAN+rVV10 single point of a slab in our DFT code (204 atoms): 495 s on 60 vCPUs (Intel Xeon).", "r²SCAN+rVV10 single point of a slab in our DFT code, 2 runs (99 to 105 atoms): 109 to 130 s each on 16 vCPUs (AMD EPYC)."]}